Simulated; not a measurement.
{"material": "Pca2₁ ZrO₂(100) on Pnma CaMnO₃(010)", "family": "junctions of semiconductors and insulators", "design": {"substrate": "CaMnO3", "film": "ZrO2 Pca2_1", "fit": 1}, "method": "One abrupt interface between two stoichiometric slabs in vacuum, at 0 K, with the film strained to the substrate. Indices are on the axes of each space group's standard setting. Each crystal was relaxed beforehand in r²SCAN+rVV10 in VASP. The learned potential PET-MAD ranked its faces and endings, and with D3 chose the arrangement, and but for magnetic metals and some other magnets set the film's thinning and inner displacements and each slab's far face, which DFT holds as they are. r²SCAN+rVV10 in our DFT code (PAW, 480 eV, dipole correction) relaxed up to 6 Å on each side of the interface, and the same atoms of each slab alone, for up to three pairs of endings. The values are those of the pair with the highest work of separation less the cost of its two cuts, which is the potential's less what the bare slabs gain in DFT. Band edges are those of the unstrained bulk crystals in HSE06, plus any spin–orbit shift from r²SCAN in VASP, lined up by the atoms' potentials in each slab's middle, and followed to the interface along any field there.", "check_against_measurements": {"summary": "The valence offsets were compared with published measurements on 103 pairs, whatever face was measured, and the conduction offsets on 40, many of them derived from measured gaps. They were 0.91 and 0.93 eV off (root mean square). Half of the valence offsets were within 0.38 eV, but 19 missed by over 1 eV, and the worst by 3.9 eV. Sorted afterwards, those with a face that is said to be made neutral by a partly filled plane, or with a warning of a field, did no better than predicting no change, and those with a gap of over 6 eV were about 1.2 eV off. The work and the dipole are unchecked. About a fifth of the library was added after this comparison: most of its magnets, ordered alloys and semimetals, every crystal of over 24 atoms, and those with Pr, Nd or a noble gas.", "properties": {"valence offset": {"bar": "missed, with a mean error in a change of 0.92 eV, against a bar of 0.35 and 1.76 for predicting no change", "least_change_taken_as_resolved": "0.95 eV"}, "conduction offset": {"bar": "missed, with a mean error in a change of 0.70 eV, against a bar of 0.35 and 1.42 for predicting no change", "least_change_taken_as_resolved": "0.95 eV"}}}, "warnings": ["Real CaMnO₃ has another antiferromagnetic order than this one.", "HSE06 can miss a magnet's gap by over 1 eV. It makes those of iron(III)'s and chromium(III)'s oxides too wide, and those of manganese(II)'s compounds too narrow.", "Nothing tests how far the two crystals would react in time, or whether this interface could be grown. Other faces, endings or oxygen contents can give very different values."], "caution": "Some of these results are doubtful; see the notes after them.", "substrate": {"formula": "CaMnO3", "space_group": "Pnma", "lattice_lengths_A": [5.281, 7.41, 5.243], "face": "(010)", "cells_in_the_ending": 1, "outer_planes_before_relaxing": "Mn₂O₂, O₂ at 0.5 Å, Ca₂O₂ at 2.1 Å", "on_the_relaxed_bare_face": "each element's outermost atom lies at a depth of 0.0 Å for O, 0.3 Å for Mn and 2.0 Å for Ca", "space_group_note": "The group is that without the spins. The cell was relaxed in a magnetic order of lower symmetry.", "hse06_gap_eV": 1.91, "r2scan_rvv10_gap_without_spin_orbit_coupling_eV": 1.12, "spin_orbit_coupling_included": false, "bare_ionisation_energy_eV": 8.33, "bare_electron_affinity_eV": 6.42}, "film": {"formula": "ZrO2", "space_group": "Pca2_1", "lattice_lengths_A": [5.272, 5.064, 5.085], "face": "(100)", "cells_in_the_ending": 1, "outer_planes_before_relaxing": "O, O at 0.5 Å, Zr at 1.1 Å, Zr at 1.4 Å (the cut goes through a plane of O₂, and leaves it partly filled, with O)", "on_the_relaxed_bare_face": "each element's outermost atom lies at a depth of 0.0 Å for O and 0.9 Å for Zr", "note": "The lattice lengths are the unstrained crystal's, and the bare levels the strained film's.", "hse06_gap_eV": 5.5, "r2scan_rvv10_gap_without_spin_orbit_coupling_eV": 4.39, "spin_orbit_coupling_included": true, "bare_ionisation_energy_eV": 8.51, "bare_electron_affinity_eV": 3.01}, "fit": "1 cell of ZrO₂(100) on 1 of CaMnO₃(010), with [010] along [001], in 27.7 Å² and 102 atoms; the film is strained by +3.8% and +3.5% in the plane and −2.3% along its normal", "values": {"valence_offset_eV": -1.4, "conduction_offset_eV": 2.19, "work_of_separation_J_per_m2": 2.62, "shortest_distance_across_A": 1.87, "interface_dipole_eV": -1.22, "alignment": "straddling (type I), with the lower conduction edge in CaMnO₃ and the higher valence edge in CaMnO₃"}, "standard_errors": {}, "definitions": {"valence_offset_eV": "The film's valence edge less the substrate's.", "conduction_offset_eV": "The film's conduction edge less the substrate's.", "work_of_separation_J_per_m2": "The energy to part the interface into two relaxed slabs, with the film still strained.", "shortest_distance_across_A": "The shortest distance between an atom of the substrate and one of the film.", "interface_dipole_eV": "How far joining raises the film's levels against the substrate's, from where a common vacuum level puts them."}, "search": ["the learned potential PET-MAD, with D3's dispersion, relaxed 32 placings of 2 pairs of endings, and has a work of separation of 2.45 J/m² for this one", "CaMnO₃ ends, before relaxing and in one cell of its face, in Mn₂O₂, O₂ at 0.5 Å, Ca₂O₂ at 2.1 Å", "ZrO₂ ends, before relaxing and in one cell of its face, in O, O at 0.5 Å, Zr at 1.1 Å, Zr at 1.4 Å (the cut goes through a plane of O₂, and leaves it partly filled, with O)", "the potential has no spin, and was given Ge in place of Mn"], "other_endings": ["in the same DFT with CaMnO₃ ending in Ca₂O₂, Mn₂O₂ at 1.7 Å, O₂ at 2.1 Å, which ranks 1.51 J/m² behind: valence offset −0.61 eV, conduction offset +2.98 eV, dipole +2.96 eV and work of separation 1.67 J/m², with a bare ionisation energy of 4.95 eV for CaMnO₃ and Zr–O nearest across (its joined cell's furthest atom, of O, moved 1.21 Å; less sure, for a field in a slab, next to no gap in the joined cell, states deep in a bare slab's gap, a rearranged joined cell and a rearranged bare slab)"], "bonding": "shortest distance across 1.87 Å (O–Mn, the film's atom first); contacts within 1.17 times their covalent radii and 0.7 Å of both atoms' shortest: O–Mn 7.2 per nm² at 1.87–1.94 Å, Zr–O 3.6 per nm² at 2.07 Å", "magnetism": ["bulk CaMnO₃ is antiferromagnetic, with 2.7 µB on Mn, which came lowest from 4 collinear starts in VASP's r²SCAN before it was relaxed, by 2 meV for each magnetic atom; longer and non-collinear orders weren't tried, and the real crystal's may differ", "in our DFT code's spheres, which differ from VASP's, its magnetic atoms nearest the interface have 2.4 µB on Mn, against 2.4 µB on Mn at the bare face; inside the slab they have 2.4 µB on Mn", "CaMnO₃'s cells are counted as magnetic ones, and its slab's moments needn't cancel", "with spins started as in the bulk, the joined cell has 0.0 µB, and its parts 0.0"], "moments_of_the_structures_atoms_bohr_magnetons": [-0.0, -0.0, -0.04, -0.04, -0.05, -0.05, -2.43, -2.43, -0.03, -0.03, 0.0, 0.0, -0.0, -0.0, 0.04, 0.04, 2.44, 2.44, 0.04, 0.04, -0.0, -0.0, 0.0, 0.0, -0.05, -0.05, -2.44, -2.44, -0.05, -0.05, 0.0, 0.0, -0.0, -0.0, 0.05, 0.05, 2.44, 2.44, 0.05, 0.05, -0.0, -0.0, 0.0, -0.0, -0.05, -0.05, -2.44, -2.43, -0.04, -0.05, 0.0, 0.0, 0.01, 0.02, 0.07, 0.09, 2.44, 2.42, 0.04, -0.01, 0.0, 0.0, 0.0, 0.0, -0.0, -0.0, -0.0, -0.0, 0.0, 0.0, -0.0, -0.0, -0.0, -0.0, 0.0, 0.0, -0.0, -0.0, -0.0, -0.0, 0.0, 0.0, -0.0, -0.0, -0.0, -0.0, 0.0, 0.0, -0.0, -0.0, -0.0, 0.0, 0.0, 0.0, -0.0, -0.0, 0.0, 0.0, 0.0, 0.01, -0.0, -0.0], "structure": {"cell_A": [[5.243, 0.0, 0.0], [0.0, 5.281, 0.0], [0.0, 0.0, 53.76]], "symbols": "Ca Ca O O O O Mn Mn O O Ca Ca O O O O Mn Mn O O Ca Ca O O O O Mn Mn O O Ca Ca O O O O Mn Mn O O Ca Ca O O O O Mn Mn O O Ca Ca O O O O Mn Mn O O O O Zr Zr O O O O Zr Zr O O O O Zr Zr O O O O Zr Zr O O O O Zr Zr O O O O Zr Zr O O O O Zr Zr O O", "substrate_atoms": 60, "positions_from_the_learned_potential_A": [[2.57, 5.1, 7.17], [0.06, 2.46, 7.17], [2.39, 2.7, 7.01], [0.23, 0.06, 7.01], [3.72, 1.11, 8.67], [4.14, 3.76, 8.67], [2.63, 2.64, 8.86], [5.24, 5.28, 8.86], [1.52, 4.17, 9.12], [1.1, 1.53, 9.12], [2.59, 0.19, 10.76], [0.03, 2.83, 10.76], [2.96, 2.58, 10.75], [4.91, 5.22, 10.75], [1.1, 1.53, 12.35], [1.52, 4.17, 12.35], [0.0, 0.0, 12.61], [2.62, 2.64, 12.61], [4.14, 3.75, 12.87], [3.72, 1.11, 12.87], [2.66, 5.07, 14.46], [5.2, 2.43, 14.46], [2.27, 2.69, 14.46], [0.35, 0.05, 14.46], [3.72, 1.11, 16.05], [4.14, 3.75, 16.05], [2.62, 2.64, 16.31], [0.0, 0.0, 16.31], [1.52, 4.17, 16.58], [1.1, 1.53, 16.58], [2.58, 0.21, 18.17], [0.04, 2.85, 18.17], [2.97, 2.59, 18.17], [4.89, 5.23, 18.17], [1.1, 1.53, 19.76], [1.52, 4.17, 19.76], [0.0, 0.0, 20.02], [2.62, 2.64, 20.02], [4.14, 3.75, 20.28], [3.72, 1.11, 20.28], [2.66, 5.07, 21.87], [5.2, 2.43, 21.87], [2.27, 2.69, 21.87], [0.35, 0.05, 21.87], [3.75, 1.12, 23.44], [4.12, 3.77, 23.46], [2.62, 2.61, 23.75], [5.24, 5.26, 23.74], [1.49, 4.13, 24.0], [1.12, 1.49, 23.97], [2.57, 0.15, 25.63], [0.04, 2.78, 25.63], [3.0, 2.53, 25.59], [4.86, 5.24, 25.58], [1.18, 1.43, 27.1], [1.47, 4.09, 27.18], [0.03, 5.25, 27.41], [2.61, 2.68, 27.45], [4.16, 3.72, 27.64], [3.74, 1.12, 27.87], [4.03, 2.39, 46.75], [1.46, 5.09, 46.58], [0.04, 3.64, 45.88], [2.71, 1.09, 45.75], [1.53, 2.6, 45.0], [4.22, 5.14, 44.99], [4.39, 2.74, 44.09], [2.02, 0.42, 43.83], [3.46, 4.33, 43.16], [0.75, 1.83, 43.03], [1.77, 3.47, 42.37], [4.56, 0.42, 42.05], [4.57, 3.09, 41.62], [1.76, 0.96, 41.23], [0.71, 4.37, 40.68], [3.49, 1.73, 40.37], [2.44, 3.59, 39.82], [4.9, 0.43, 39.33], [4.9, 3.07, 39.14], [2.44, 0.95, 38.65], [3.49, 4.37, 38.1], [0.71, 1.73, 37.79], [1.76, 3.6, 37.24], [4.54, 0.44, 36.76], [4.54, 3.08, 36.56], [1.76, 0.96, 36.08], [0.71, 4.37, 35.53], [3.49, 1.73, 35.22], [2.44, 3.59, 34.67], [4.86, 0.43, 34.24], [4.87, 3.04, 33.85], [2.43, 0.82, 33.52], [3.46, 4.45, 32.87], [0.7, 1.65, 32.74], [2.08, 3.11, 32.09], [5.09, 0.05, 31.75], [4.98, 2.61, 31.02], [2.62, 0.04, 30.94], [1.2, 3.95, 30.35], [3.91, 1.22, 29.94], [2.38, 2.64, 29.36], [0.25, 0.08, 29.25]], "relaxed_positions_A": [[2.57, 5.1, 7.17], [0.06, 2.46, 7.17], [2.39, 2.7, 7.01], [0.23, 0.06, 7.01], [3.72, 1.11, 8.67], [4.14, 3.76, 8.67], [2.63, 2.64, 8.86], [5.24, 5.28, 8.86], [1.52, 4.17, 9.12], [1.1, 1.53, 9.12], [2.59, 0.19, 10.76], [0.03, 2.83, 10.76], [2.96, 2.58, 10.75], [4.91, 5.22, 10.75], [1.1, 1.53, 12.35], [1.52, 4.17, 12.35], [0.0, 0.0, 12.61], [2.62, 2.64, 12.61], [4.14, 3.75, 12.87], [3.72, 1.11, 12.87], [2.66, 5.07, 14.46], [5.2, 2.43, 14.46], [2.27, 2.69, 14.46], [0.35, 0.05, 14.46], [3.72, 1.11, 16.05], [4.14, 3.75, 16.05], [2.62, 2.64, 16.31], [0.0, 0.0, 16.31], [1.52, 4.17, 16.58], [1.1, 1.53, 16.58], [2.58, 0.21, 18.17], [0.04, 2.85, 18.17], [2.97, 2.59, 18.17], [4.89, 5.23, 18.17], [1.1, 1.53, 19.76], [1.52, 4.17, 19.76], [0.0, 0.0, 20.02], [2.62, 2.64, 20.02], [4.14, 3.75, 20.28], [3.72, 1.11, 20.28], [2.66, 5.07, 21.87], [5.2, 2.43, 21.87], [2.27, 2.69, 21.87], [0.35, 0.05, 21.87], [3.72, 1.11, 23.46], [4.14, 3.75, 23.45], [2.62, 2.63, 23.72], [5.24, 5.27, 23.72], [1.52, 4.15, 24.0], [1.1, 1.51, 23.98], [2.57, 0.19, 25.59], [0.05, 2.82, 25.6], [3.0, 2.57, 25.58], [4.87, 5.21, 25.57], [1.16, 1.46, 27.06], [1.53, 4.14, 27.19], [0.01, 5.26, 27.38], [2.63, 2.68, 27.41], [4.23, 3.66, 27.66], [3.71, 1.06, 27.81], [4.01, 2.38, 46.69], [1.44, 5.09, 46.52], [0.02, 3.64, 45.82], [2.69, 1.08, 45.68], [1.5, 2.59, 44.94], [4.2, 5.14, 44.93], [4.36, 2.74, 44.03], [1.99, 0.42, 43.77], [3.43, 4.32, 43.1], [0.72, 1.82, 42.97], [1.75, 3.46, 42.3], [4.53, 0.41, 41.99], [4.55, 3.08, 41.56], [1.73, 0.95, 41.17], [0.69, 4.37, 40.61], [3.47, 1.73, 40.31], [2.42, 3.59, 39.76], [4.88, 0.43, 39.27], [4.88, 3.07, 39.08], [2.42, 0.95, 38.59], [3.47, 4.37, 38.04], [0.69, 1.73, 37.73], [1.73, 3.59, 37.18], [4.52, 0.43, 36.69], [4.52, 3.07, 36.5], [1.73, 0.95, 36.02], [0.69, 4.37, 35.46], [3.47, 1.73, 35.16], [2.42, 3.59, 34.6], [4.85, 0.43, 34.2], [4.86, 3.04, 33.81], [2.42, 0.82, 33.46], [3.46, 4.45, 32.79], [0.7, 1.66, 32.68], [2.07, 3.11, 32.02], [5.1, 0.05, 31.72], [4.96, 2.63, 30.97], [2.64, 0.03, 30.88], [1.2, 3.95, 30.27], [3.9, 1.23, 29.87], [2.38, 2.63, 29.32], [0.27, 0.14, 29.23]], "largest_force_eV_per_A": 0.07}, "notes_on_the_results": {"warnings": ["Alone, the slab of CaMnO₃ has states deep in its gap, as a face that isn't fully reconstructed does. Its bare levels, the dipole and the work may therefore be far from a real surface's, and so may the line-up where the crystals hardly bond.", "In the slab of ZrO₂, the elements' potentials have shifted from the bulk's by amounts that differ by 0.40 eV, and their mean places its edges.", "ZrO₂'s bare levels, and so the dipole, are those of its partly filled plane, and may be far from a real surface's. So may the line-up, where the crystals hardly bond.", "The joined cell has rearranged, moving an atom of O in ZrO₂ by 1.3 Å, and another search could end elsewhere.", "Alone, the slab of ZrO₂ has rearranged, moving an atom of O by 1.4 Å, much as in the joined cell. Its bare levels are that slab's, and the work is measured against it."]}, "run_times": ["structure search with the learned potential PET-MAD and D3 (102 atoms): 310 s on 16 vCPUs (AMD EPYC).", "r²SCAN+rVV10 potentials and edges of a bulk crystal in our DFT code, 2 runs (12 to 20 atoms): 8 to 11 s each on 16 vCPUs (AMD EPYC, Intel Xeon).", "HSE06 band edges of a bulk crystal in our DFT code, 2 runs (12 to 20 atoms): 8 to 27 s each on 16 vCPUs (AMD EPYC).", "r²SCAN+rVV10 relaxation of a slab in our DFT code, 5 runs (42 to 102 atoms): 85 to 1,508 s each on 16 vCPUs (Intel Xeon).", "r²SCAN+rVV10 single point of a slab in our DFT code, 5 runs (42 to 102 atoms): 34 to 204 s each on 16 vCPUs (Intel Xeon)."]}